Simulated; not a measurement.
{"property": "binding of a point defect to a dislocation", "host": "Nb", "host_structure": "bcc", "dislocation": "1/2⟨111⟩ edge dislocation", "burgers_vector": "1/2⟨111⟩, 2.83 Å long", "line": "⟨112⟩", "glide_plane": "{110}", "defect": "Hf in place of Nb", "series": ["Substitutes for Nb, and its vacancy, at the 1/2⟨111⟩ edge dislocation in Nb, by defect", "Hf in place of Nb at the dislocations of Nb, by dislocation", "Substitutional Hf at the 1/2⟨111⟩ edge dislocation in bcc elements, by host"], "definition": "The defect's energy in the perfect crystal less that at its best place found at the core, each over the same cell without it, so that a positive value means attraction. The defect is defined by the atoms added and removed, and may take any shape.", "cell": "A periodic cell of 414 atoms, 8.0 Å long along the line, has two straight dislocations of opposite sign. Each lies 20 Å from the nearest other, and the cell was strained to cancel its mean normal stresses across the line, which leaves shear stresses of up to 0.2 GPa. One dislocation takes the defect.", "method": "Plane-wave PAW DFT in our DFT code, at 0 K, with no vibrations or spin–orbit coupling. Every run has a cutoff of 330 eV (the middle of its fade, and below the program's default for many elements) and Gaussian smearing of 0.25 eV. PBEsol relaxed the structures, at its own lattice. The values in r²SCAN and RPBE are single points on those, scaled to each one's own volume. Each supercell's energy follows our DFT code's search for lower electronic states, magnetic ones included. The reference is a perfect supercell of 216 atoms with the same length along the line. Forces are under 0.02 eV/Å, with the atoms over 11 Å across the line from the defect held, on a 1×1×2 k-mesh that is shifted by a quarter step. Half-shifted meshes of 2×2×8 and 3×3×8 in the two cells, run from the same moments with no new search, change PBEsol's binding by +0.01 eV, which is added to each method's value. They also decide between places within 0.08 eV.", "search": "At the core the learned potential PET-MAD made 47 relaxations, from unlike sites and from random leaps. DFT relaxed 5 structures: the lowest of those and some sites picked for their strain or bonding. The perfect crystal was searched likewise, with 1 in DFT.", "known_errors": "This kind of calculation narrowly missed its check against measurements. r²SCAN gave 9 of 13 bindings within a factor of 1.5 (median error 18%), while H in Al, N in Fe, O in Ta and Ag in Al were 36 to 70% too weak. Differences between like cases had 13 of 16 signs right, but a median error of 53%, where 50% was allowed. That covers only the hosts Al, Fe, Ni, Cu, Ag, Ta and W. In a test with embedded-atom potentials, this cell bound a vacancy 8% more strongly in W and 2% more strongly in Fe than a cell over twice as wide. In 5 DFT repeats, a line at least half as long again changed the binding by 0.015 eV (3%) on average. In 11 random cases, a search twice as wide and from another seed changed none by over 0.03 eV (3%). On nine bindings in Al, Cu, Mo and W, eight of them in smaller cells, r²SCAN in VASP differed by 0.012 eV (2%) on average, and by at most 0.035 eV (9%). On 27 in Al, Nb and Ta it differed by 0.029 eV (4%) on average, and most for Fe, whose moments differed too: by 0.12 eV (14%) in Ta, and by 0.23 eV in Nb, where our DFT code found no binding. In 58 tests of r²SCAN, PBEsol and RPBE on small cells, these settings gave forces within 0.5% of those at 600 eV with the default cores.", "binding_energy_eV": {"PBEsol": 0.46, "r²SCAN": 0.45, "RPBE": 0.46}, "agreement": "All find attraction. They span 0.01 eV, or 2% of their mean size.", "by_place": {"about": "PBEsol's binding at each unlike place that it relaxed, on the relaxations' mesh, plus the finer meshes' change of the best place's binding. So the other rows can be 0.1 eV off.", "columns": ["x from the core's middle (Å)", "y", "the clean site's volume (% over the crystal's)", "nearest atoms", "binding (eV)"], "rows": [[0.4, 1.8, 12.2, "14 Nb at 2.86–3.45 Å", 0.46], [-0.6, 1.8, 12.0, "14 Nb at 2.86–3.49 Å", 0.46], [13.4, 0.0, 0.1, "14 Nb at 2.88–3.29 Å", 0.0, "between the dislocations"], [-1.0, -0.6, -3.5, "11 Nb at 2.62–3.26 Å", -0.07], [-1.8, -0.6, -3.3, "11 Nb at 2.62–3.22 Å", -0.09]]}, "structures_in_PBEsol": {"about": "Of the main states. Atoms are given in Å from the guest, with z along the line, and at the core y normal to {110}. The crystal's nearest neighbours are 2.83 Å apart. A Löwdin charge depends on its basis, and suits only a comparison of the two places.", "clean_core": {"atoms_unlike_the_crystal's_by_common_neighbour_analysis_in_8.02_ang_of_line": {"other": 13}}, "at_the_core": {"ang_from_the_core's_middle": 1.8, "side": "away from the extra half-plane (stretched)", "clean_site's_Voronoi_volume_percent_over_the_crystal's": 12.2, "nearest_atoms": "14 Nb at 2.86–3.45 Å", "ang_off_its_site": 0.06, "host_atoms_that_moved_over_0.3_bonds": 0, "Lowdin_charge_e": 0.04, "moment_added_to_the_cell_muB": 0.0, "atoms": ["Hf 0.00 0.00 0.00", "Nb -1.03 2.31 1.34", "Nb 1.01 2.31 -1.35", "Nb 0.38 -2.50 1.39", "Nb -0.47 -2.50 -1.39", "Nb 1.13 0.01 2.79", "Nb -1.15 0.00 -2.79", "Nb 3.24 0.17 0.03", "Nb -3.26 0.14 -0.06", "Nb 1.99 2.28 1.35", "Nb -2.01 2.27 -1.37", "Nb 2.07 -2.38 -1.23", "Nb -2.19 0.07 2.58", "Nb 2.18 0.09 -2.60", "Nb -2.16 -2.41 1.20", "Nb 2.91 -2.27 1.41", "Nb -3.01 -2.30 -1.45"]}, "in_the_perfect_crystal": {"nearest_atoms": "14 Nb at 2.89–3.26 Å", "ang_off_its_site": 0.0, "host_atoms_that_moved_over_0.3_bonds": 0, "Lowdin_charge_e": -0.03, "moment_added_to_the_cell_muB": 0.0, "atoms": ["Hf 0.00 0.00 0.00", "Nb -0.97 0.00 -2.72", "Nb 0.97 0.00 2.72", "Nb 0.96 -2.36 -1.36", "Nb -2.89 0.00 0.00", "Nb 2.90 0.00 0.00", "Nb -0.96 2.37 1.36", "Nb -0.96 -2.37 1.36", "Nb 0.96 2.37 -1.36", "Nb 1.89 0.00 -2.65", "Nb -1.89 0.00 2.65", "Nb -1.88 2.31 -1.32", "Nb 1.88 -2.31 1.33", "Nb -1.89 -2.31 -1.33", "Nb 1.89 2.31 1.33"]}}, "run_times": ["PBEsol relaxation of the host alone in the dipole's cell, with a search for lower electronic states, in our DFT code (414 atoms): 116 s on one H200.", "a search of a defect's sites and shapes, with the learned potential PET-MAD, 2 runs (216 to 414 atoms): 67 to 72 s each on 16 vCPUs (AMD EPYC, Intel Xeon).", "PBEsol relaxation of the defect in the dipole's cell, with a search for lower electronic states, in our DFT code, 5 runs (414 atoms): 82 to 97 s each on one H100.", "PBEsol single point of the host alone in the dipole's cell, on a finer mesh, in our DFT code (414 atoms): 38 s on one H200.", "PBEsol single point of the defect in the dipole's cell, on a finer mesh, in our DFT code, 2 runs (414 atoms): 35 s each on one H100.", "r²SCAN single point of the defect in the dipole's cell, with a search for lower electronic states, in our DFT code (414 atoms): 130 s on one H100.", "r²SCAN single point of the host alone in the dipole's cell, with a search for lower electronic states, in our DFT code (414 atoms): 129 s on one H200.", "RPBE single point of the defect in the dipole's cell, with a search for lower electronic states, in our DFT code (414 atoms): 72 s on one H100.", "RPBE single point of the host alone in the dipole's cell, with a search for lower electronic states, in our DFT code (414 atoms): 71 s on one H200.", "PBEsol relaxation of the host alone in the perfect supercell, with a search for lower electronic states, in our DFT code (216 atoms): 700 s on 16 vCPUs (AMD EPYC).", "PBEsol relaxation of the defect in the perfect supercell, with a search for lower electronic states, in our DFT code (216 atoms): 28 s on one H100.", "PBEsol single point of the host alone in the perfect supercell, on a finer mesh, in our DFT code (216 atoms): 21 s on one H100.", "PBEsol single point of the defect in the perfect supercell, on a finer mesh, in our DFT code (216 atoms): 22 s on one H100.", "r²SCAN single point of the defect in the perfect supercell, with a search for lower electronic states, in our DFT code (216 atoms): 41 s on one H100.", "r²SCAN single point of the host alone in the perfect supercell, with a search for lower electronic states, in our DFT code (216 atoms): 1,502 s on 16 vCPUs (AMD EPYC).", "RPBE single point of the defect in the perfect supercell, with a search for lower electronic states, in our DFT code (216 atoms): 26 s on one H100.", "RPBE single point of the host alone in the perfect supercell, with a search for lower electronic states, in our DFT code (216 atoms): 779 s on 16 vCPUs (AMD EPYC)."]}